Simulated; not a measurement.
{"material": "I-42d CuGaS₂(110) on C2/c Y₂SiO₅(20-1)", "family": "junctions of semiconductors and insulators", "design": {"substrate": "Y2SiO5", "film": "CuGaS2", "fit": 1}, "method": "One abrupt interface between two stoichiometric slabs in vacuum, at 0 K, with the film strained to the substrate. Indices are on the axes of each space group's standard setting. Each crystal was relaxed beforehand in r²SCAN+rVV10 in VASP. The learned potential PET-MAD ranked its faces and endings, and with D3 chose the arrangement, and but for magnetic metals and some other magnets set the film's thinning and inner displacements and each slab's far face, which DFT holds as they are. r²SCAN+rVV10 in our DFT code (PAW, 480 eV, dipole correction) relaxed up to 6 Å on each side of the interface, and the same atoms of each slab alone, for up to three pairs of endings. The values are those of the pair with the highest work of separation less the cost of its two cuts, which is the potential's less what the bare slabs gain in DFT. Band edges are those of the unstrained bulk crystals in HSE06, plus any spin–orbit shift from r²SCAN in VASP, lined up by the atoms' potentials in each slab's middle, and followed to the interface along any field there.", "check_against_measurements": {"summary": "The valence offsets were compared with published measurements on 103 pairs, whatever face was measured, and the conduction offsets on 40, many of them derived from measured gaps. They were 0.91 and 0.93 eV off (root mean square). Half of the valence offsets were within 0.38 eV, but 19 missed by over 1 eV, and the worst by 3.9 eV. Sorted afterwards, those with a face that is said to be made neutral by a partly filled plane, or with a warning of a field, did no better than predicting no change, and those with a gap of over 6 eV were about 1.2 eV off. The work and the dipole are unchecked. About a fifth of the library was added after this comparison: most of its magnets, ordered alloys and semimetals, every crystal of over 24 atoms, and those with Pr, Nd or a noble gas.", "properties": {"valence offset": {"bar": "missed, with a mean error in a change of 0.92 eV, against a bar of 0.35 and 1.76 for predicting no change", "least_change_taken_as_resolved": "0.95 eV"}, "conduction offset": {"bar": "missed, with a mean error in a change of 0.70 eV, against a bar of 0.35 and 1.42 for predicting no change", "least_change_taken_as_resolved": "0.95 eV"}}}, "known_limit": "Our DFT code often warns that a k-mesh, which is shifted off Γ, lacks the crystal's symmetry. For 107 bulk crystals with that warning, the HSE06 gaps were within 0.1 eV of VASP's. Its effect on the slabs is untested.", "warnings": ["Only those faces of Y₂SiO₅ that have small cells were tried, so it may have one of lower energy.", "Nothing tests how far the two crystals would react in time, or whether this interface could be grown. Other faces, endings or oxygen contents can give very different values."], "caution": "Some of these results are doubtful; see the notes after them.", "substrate": {"formula": "Y2SiO5", "space_group": "C2/c", "lattice_lengths_A": [14.412, 6.704, 10.377], "face": "(20-1)", "cells_in_the_ending": 1, "outer_planes_before_relaxing": "O, YO at 1.0 Å, YSiO₂ at 1.5 Å, O at 1.6 Å", "on_the_relaxed_bare_face": "each element's outermost atom lies at a depth of 0.0 Å for O, 0.9 Å for Y and 1.1 Å for Si", "hse06_gap_eV": 6.56, "r2scan_rvv10_gap_without_spin_orbit_coupling_eV": 5.42, "spin_orbit_coupling_included": true, "bare_ionisation_energy_eV": 7.45, "bare_electron_affinity_eV": 0.89}, "film": {"formula": "CuGaS2", "space_group": "I-42d", "lattice_lengths_A": [5.306, 5.306, 10.462], "face": "(110)", "cells_in_the_ending": 1, "outer_planes_before_relaxing": "CuGaS₂, CuGaS₂ at 1.9 Å", "on_the_relaxed_bare_face": "each element's outermost atom lies at a depth of 0.0 Å for S, 0.8 Å for Cu and 0.9 Å for Ga", "note": "The lattice lengths are the unstrained crystal's, and the bare levels the strained film's.", "hse06_gap_eV": 2.18, "r2scan_rvv10_gap_without_spin_orbit_coupling_eV": 1.28, "spin_orbit_coupling_included": true, "bare_ionisation_energy_eV": 6.07, "bare_electron_affinity_eV": 3.89}, "fit": "3 cells of CuGaS₂(110) on 2 of Y₂SiO₅(20-1), with [1-11] along [010], in 119.8 Å² and 336 atoms; the film is strained by +4.2% and −2.4% in the plane and −1.0% along its normal", "values": {"valence_offset_eV": 2.98, "conduction_offset_eV": -1.4, "work_of_separation_J_per_m2": 0.78, "shortest_distance_across_A": 1.84, "interface_dipole_eV": 1.6, "alignment": "straddling (type I), with the lower conduction edge in CuGaS₂ and the higher valence edge in CuGaS₂"}, "standard_errors": {}, "definitions": {"valence_offset_eV": "The film's valence edge less the substrate's.", "conduction_offset_eV": "The film's conduction edge less the substrate's.", "work_of_separation_J_per_m2": "The energy to part the interface into two relaxed slabs, with the film still strained.", "shortest_distance_across_A": "The shortest distance between an atom of the substrate and one of the film.", "interface_dipole_eV": "How far joining raises the film's levels against the substrate's, from where a common vacuum level puts them."}, "search": ["the learned potential PET-MAD, with D3's dispersion, relaxed 32 placings, and has a work of separation of 0.84 J/m² for this one", "Y₂SiO₅ ends, before relaxing and in one cell of its face, in O, YO at 1.0 Å, YSiO₂ at 1.5 Å, O at 1.6 Å", "CuGaS₂ ends, before relaxing and in one cell of its face, in CuGaS₂, CuGaS₂ at 1.9 Å"], "other_endings": [], "bonding": "shortest distance across 1.84 Å (Ga–O, the film's atom first); contacts within 1.17 times their covalent radii and 0.7 Å of both atoms' shortest: Ga–O 2.5 per nm² at 1.84–1.95 Å, S–Y 2.5 per nm² at 2.70–3.40 Å, Cu–Y 0.8 per nm² at 3.47 Å", "structure": {"cell_A": [[6.704, 0.0, 0.0], [0.0, 17.875, 0.0], [0.0, 0.0, 56.0]], "symbols": "O O Y O Si Y O O O O Y Si O Y O O O O Y O Si Y O O O O Y Si O Y O O O O Y O Si Y O O O O Y Si O Y O O O O Y O Si Y O O O O Y Si O Y O O O O Y O Si Y O O O O Y Si O Y O O O O Y O Si Y O O O O Y Si O Y O O O O Y O Si Y O O O O Y Si O Y O O O O Y O Si Y O O O O Y Si O Y O O O O Y O Si Y O O O O Y Si O Y O O O O Y O Si Y O O O O Y Si O Y O O O O Y O Si Y O O O O Y Si O Y O O O O Y O Si Y O O O O Y Si O Y O O S Cu Ga S S Cu Ga S S Cu Ga S S Cu Ga S S Cu Ga S S Cu Ga S S Cu Ga S S Cu Ga S S Cu Ga S S Cu Ga S S Cu Ga S S Cu Ga S S Cu Ga S S Cu Ga S S Cu Ga S S Cu Ga S S Cu Ga S S Cu Ga S S Cu Ga S S Cu Ga S S Cu Ga S S Cu Ga S S Cu Ga S S Cu Ga S S Cu Ga S S Cu Ga S S Cu Ga S S Cu Ga S S Cu Ga S S Cu Ga S S Cu Ga S S Cu Ga S S Cu Ga S S Cu Ga S S Cu Ga S S Cu Ga S", "substrate_atoms": 192, "positions_from_the_learned_potential_A": [[3.13, 0.92, 6.51], [0.35, 5.81, 7.06], [4.96, 5.24, 7.45], [4.93, 7.51, 7.47], [2.76, 1.95, 7.66], [0.36, 7.99, 7.64], [2.53, 8.72, 7.88], [3.58, 3.39, 7.54], [3.18, 6.13, 8.48], [3.43, 1.19, 8.99], [5.62, 1.94, 8.53], [3.66, 7.71, 8.46], [1.22, 2.35, 8.13], [1.45, 4.76, 8.62], [5.94, 4.15, 9.0], [0.81, 6.86, 9.61], [4.19, 8.21, 9.9], [6.09, 1.83, 10.56], [1.71, 1.26, 10.71], [1.45, 3.86, 10.89], [0.59, 7.22, 11.17], [5.89, 4.04, 11.23], [3.84, 4.97, 11.33], [6.63, 8.68, 11.44], [3.36, 2.42, 11.79], [6.27, 6.15, 11.82], [4.2, 7.12, 11.91], [2.74, 3.92, 11.92], [1.94, 7.29, 12.12], [5.06, 0.92, 12.31], [0.65, 0.38, 12.52], [5.72, 2.97, 13.18], [2.37, 4.36, 13.43], [4.0, 6.96, 14.1], [1.71, 6.41, 14.3], [5.29, 0.04, 14.5], [6.09, 3.41, 14.69], [0.85, 0.22, 14.71], [2.91, 1.18, 14.79], [0.01, 4.91, 14.82], [6.7, 7.56, 15.33], [0.44, 2.36, 15.36], [2.5, 3.32, 15.45], [3.96, 0.13, 15.46], [4.77, 3.5, 15.66], [4.99, 6.06, 15.85], [2.7, 5.52, 16.06], [4.33, 8.11, 16.72], [4.33, 0.57, 16.97], [2.7, 3.16, 17.64], [4.99, 2.62, 17.84], [4.77, 5.18, 18.04], [3.96, 8.55, 18.23], [2.5, 5.36, 18.25], [0.44, 6.33, 18.33], [6.7, 1.12, 18.36], [0.01, 3.77, 18.87], [2.91, 7.5, 18.9], [0.85, 8.47, 18.99], [6.09, 5.27, 19.0], [5.29, 8.64, 19.2], [1.71, 2.27, 19.39], [4.0, 1.73, 19.6], [2.37, 4.32, 20.26], [5.72, 5.71, 20.51], [0.65, 8.31, 21.17], [5.06, 7.76, 21.38], [1.94, 1.39, 21.57], [2.71, 4.75, 21.78], [4.21, 1.55, 21.76], [6.27, 2.6, 21.77], [3.35, 6.25, 21.93], [3.41, 8.89, 22.55], [3.77, 3.69, 22.42], [5.8, 4.67, 22.5], [0.56, 1.5, 22.43], [1.37, 4.84, 22.73], [1.62, 7.4, 22.94], [6.02, 6.9, 23.17], [4.22, 0.44, 23.75], [0.81, 1.86, 23.98], [5.9, 4.58, 24.72], [1.5, 3.89, 24.92], [1.34, 6.46, 25.13], [3.74, 0.93, 25.21], [5.77, 6.7, 25.28], [3.68, 7.59, 25.59], [3.18, 2.45, 25.22], [3.38, 5.04, 25.89], [6.16, 8.89, 25.83], [0.52, 0.86, 25.97], [2.64, 6.46, 26.14], [5.05, 1.11, 26.15], [4.91, 3.41, 26.35], [0.3, 2.93, 26.44], [2.18, 6.56, 27.67], [6.48, 9.86, 6.51], [3.7, 14.74, 7.06], [1.61, 14.17, 7.45], [1.58, 16.45, 7.47], [6.11, 10.89, 7.66], [3.71, 16.93, 7.64], [5.88, 17.66, 7.88], [0.23, 12.32, 7.54], [6.53, 15.07, 8.48], [0.08, 10.12, 8.99], [2.27, 10.87, 8.53], [0.31, 16.64, 8.46], [4.58, 11.28, 8.13], [4.8, 13.7, 8.62], [2.59, 13.08, 9.0], [4.16, 15.8, 9.61], [0.84, 17.15, 9.9], [2.74, 10.77, 10.56], [5.07, 10.2, 10.71], [4.8, 12.8, 10.89], [3.94, 16.16, 11.17], [2.54, 12.97, 11.23], [0.49, 13.9, 11.33], [3.28, 17.62, 11.44], [0.01, 11.36, 11.79], [2.91, 15.09, 11.82], [0.85, 16.05, 11.91], [6.09, 12.86, 11.92], [5.29, 16.23, 12.12], [1.71, 9.86, 12.31], [4.0, 9.31, 12.52], [2.37, 11.91, 13.18], [5.72, 13.3, 13.43], [0.65, 15.89, 14.1], [5.06, 15.35, 14.3], [1.94, 8.98, 14.5], [2.74, 12.34, 14.69], [4.2, 9.15, 14.71], [6.27, 10.12, 14.79], [3.36, 13.85, 14.82], [3.34, 16.5, 15.33], [3.79, 11.29, 15.36], [5.86, 12.26, 15.45], [0.61, 9.07, 15.46], [1.41, 12.44, 15.66], [1.64, 15.0, 15.85], [6.06, 14.46, 16.06], [0.98, 17.05, 16.72], [0.98, 9.51, 16.97], [6.06, 12.1, 17.64], [1.64, 11.56, 17.84], [1.41, 14.12, 18.04], [0.61, 17.49, 18.23], [5.86, 14.3, 18.25], [3.79, 15.26, 18.33], [3.34, 10.05, 18.36], [3.36, 12.71, 18.87], [6.27, 16.44, 18.9], [4.2, 17.4, 18.99], [2.74, 14.21, 19.0], [1.94, 17.58, 19.2], [5.06, 11.21, 19.39], [0.65, 10.66, 19.6], [5.72, 13.26, 20.26], [2.37, 14.65, 20.51], [4.0, 17.24, 21.17], [1.71, 16.7, 21.38], [5.29, 10.33, 21.57], [6.16, 13.71, 21.76], [0.85, 10.52, 21.76], [2.95, 11.42, 21.86], [0.01, 15.23, 21.83], [6.58, 0.05, 22.15], [0.58, 12.69, 22.37], [2.66, 13.56, 22.47], [4.0, 10.41, 22.59], [4.91, 13.75, 22.85], [5.09, 16.39, 22.92], [2.77, 15.73, 23.11], [0.9, 9.48, 23.73], [4.32, 10.93, 24.09], [2.81, 13.43, 24.79], [4.99, 12.98, 25.1], [4.69, 15.36, 25.5], [0.53, 9.94, 25.23], [2.36, 15.68, 25.16], [0.16, 16.61, 24.66], [6.64, 11.48, 25.38], [0.38, 14.34, 25.87], [2.6, 17.78, 25.77], [4.06, 9.72, 26.0], [6.22, 15.75, 25.9], [1.91, 10.16, 26.06], [1.7, 12.41, 26.35], [4.01, 11.86, 26.95], [6.63, 16.78, 27.12], [2.88, 14.71, 49.18], [2.54, 16.88, 48.66], [0.34, 1.76, 48.61], [0.67, 17.69, 49.49], [4.08, 17.74, 47.3], [6.39, 17.21, 47.49], [3.94, 2.14, 47.35], [6.25, 14.86, 47.33], [0.7, 17.74, 45.48], [0.6, 2.16, 45.51], [2.9, 17.02, 45.46], [2.88, 14.74, 45.46], [6.25, 14.74, 43.62], [3.97, 2.16, 43.61], [6.24, 17.02, 43.63], [4.03, 17.74, 43.61], [2.92, 14.76, 41.76], [2.86, 17.05, 41.77], [0.65, 2.13, 41.75], [0.66, 17.72, 41.76], [4.02, 17.72, 39.91], [6.21, 17.05, 39.89], [4.0, 2.13, 39.91], [6.27, 14.76, 39.9], [0.68, 17.74, 38.05], [0.62, 2.15, 38.06], [2.88, 17.02, 38.04], [2.9, 14.74, 38.04], [6.25, 14.74, 36.2], [3.97, 2.16, 36.18], [6.24, 17.02, 36.2], [4.03, 17.74, 36.18], [2.92, 14.76, 34.34], [2.86, 17.05, 34.34], [0.65, 2.13, 34.32], [0.66, 17.72, 34.33], [4.0, 17.72, 32.47], [6.24, 17.14, 32.37], [4.06, 2.12, 32.47], [6.25, 14.84, 32.53], [0.62, 17.78, 30.43], [0.97, 2.21, 30.38], [2.81, 17.05, 30.61], [2.85, 14.77, 30.69], [5.87, 14.43, 28.75], [3.91, 1.96, 29.32], [5.98, 16.63, 28.9], [3.95, 17.67, 28.77], [0.65, 8.75, 49.18], [0.3, 10.92, 48.66], [4.81, 13.68, 48.61], [5.14, 11.73, 49.49], [1.84, 11.78, 47.3], [4.16, 11.25, 47.49], [1.71, 14.05, 47.35], [4.02, 8.9, 47.33], [5.17, 11.78, 45.48], [5.07, 14.08, 45.51], [0.67, 11.06, 45.46], [0.64, 8.79, 45.46], [4.02, 8.79, 43.62], [1.74, 14.07, 43.61], [4.0, 11.06, 43.63], [1.8, 11.78, 43.61], [0.68, 8.8, 41.76], [0.62, 11.09, 41.77], [5.12, 14.04, 41.75], [5.13, 11.77, 41.76], [1.78, 11.76, 39.91], [3.97, 11.09, 39.89], [1.77, 14.04, 39.91], [4.03, 8.81, 39.9], [5.15, 11.78, 38.05], [5.09, 14.07, 38.06], [0.65, 11.06, 38.04], [0.66, 8.79, 38.04], [4.02, 8.79, 36.2], [1.74, 14.07, 36.18], [4.0, 11.06, 36.2], [1.8, 11.78, 36.18], [0.68, 8.8, 34.34], [0.62, 11.09, 34.34], [5.12, 14.04, 34.32], [5.13, 11.77, 34.33], [1.74, 11.76, 32.52], [3.91, 11.07, 32.51], [1.71, 14.04, 32.53], [4.04, 8.8, 32.48], [5.09, 11.78, 30.69], [5.04, 14.06, 30.8], [0.52, 10.99, 30.72], [0.68, 8.73, 30.6], [4.01, 8.99, 28.64], [1.22, 14.02, 29.38], [3.96, 11.24, 28.77], [1.73, 11.85, 29.0], [5.12, 2.79, 49.18], [4.77, 4.96, 48.66], [2.57, 7.72, 48.61], [2.91, 5.78, 49.49], [6.31, 5.82, 47.3], [1.92, 5.3, 47.49], [6.18, 8.1, 47.35], [1.78, 2.94, 47.33], [2.93, 5.83, 45.48], [2.84, 8.12, 45.51], [5.14, 5.1, 45.46], [5.11, 2.83, 45.46], [1.78, 2.83, 43.62], [6.21, 8.11, 43.61], [1.77, 5.1, 43.63], [6.27, 5.83, 43.61], [5.15, 2.85, 41.76], [5.09, 5.13, 41.77], [2.88, 8.08, 41.75], [2.9, 5.81, 41.76], [6.25, 5.81, 39.91], [1.74, 5.13, 39.89], [6.24, 8.08, 39.91], [1.8, 2.85, 39.9], [2.92, 5.83, 38.05], [2.86, 8.11, 38.06], [5.12, 5.1, 38.04], [5.13, 2.83, 38.04], [1.78, 2.83, 36.2], [6.21, 8.11, 36.18], [1.77, 5.1, 36.2], [6.27, 5.83, 36.18], [5.15, 2.85, 34.34], [5.09, 5.13, 34.34], [2.88, 8.08, 34.32], [2.9, 5.81, 34.33], [6.24, 5.79, 32.44], [1.72, 5.09, 32.48], [6.24, 8.06, 32.49], [1.84, 2.81, 32.45], [2.89, 5.91, 30.7], [2.97, 8.2, 30.52], [5.04, 5.11, 30.57], [5.38, 2.85, 30.7], [2.14, 3.01, 28.59], [5.87, 7.87, 29.15], [1.75, 5.2, 28.84], [6.1, 5.7, 28.6]], "relaxed_positions_A": [[3.13, 0.92, 6.51], [0.35, 5.81, 7.06], [4.96, 5.24, 7.45], [4.93, 7.51, 7.47], [2.76, 1.95, 7.66], [0.36, 7.99, 7.64], [2.53, 8.72, 7.88], [3.58, 3.39, 7.54], [3.18, 6.13, 8.48], [3.43, 1.19, 8.99], [5.62, 1.94, 8.53], [3.66, 7.71, 8.46], [1.22, 2.35, 8.13], [1.45, 4.76, 8.62], [5.94, 4.15, 9.0], [0.81, 6.86, 9.61], [4.19, 8.21, 9.9], [6.09, 1.83, 10.56], [1.71, 1.26, 10.71], [1.45, 3.86, 10.89], [0.59, 7.22, 11.17], [5.89, 4.04, 11.23], [3.84, 4.97, 11.33], [6.63, 8.68, 11.44], [3.36, 2.42, 11.79], [6.27, 6.15, 11.82], [4.2, 7.12, 11.91], [2.74, 3.92, 11.92], [1.94, 7.29, 12.12], [5.06, 0.92, 12.31], [0.65, 0.38, 12.52], [5.72, 2.97, 13.18], [2.37, 4.36, 13.43], [4.0, 6.96, 14.1], [1.71, 6.41, 14.3], [5.29, 0.04, 14.5], [6.09, 3.41, 14.69], [0.85, 0.22, 14.71], [2.91, 1.18, 14.79], [0.01, 4.91, 14.82], [6.7, 7.56, 15.33], [0.44, 2.36, 15.36], [2.5, 3.32, 15.45], [3.96, 0.13, 15.46], [4.77, 3.5, 15.66], [4.99, 6.06, 15.85], [2.7, 5.52, 16.06], [4.33, 8.11, 16.72], [4.33, 0.57, 16.97], [2.7, 3.16, 17.64], [4.99, 2.62, 17.84], [4.77, 5.18, 18.04], [3.96, 8.55, 18.23], [2.5, 5.36, 18.25], [0.44, 6.33, 18.33], [6.7, 1.12, 18.36], [0.01, 3.77, 18.87], [2.91, 7.5, 18.9], [0.85, 8.47, 18.99], [6.09, 5.27, 19.0], [5.29, 8.64, 19.2], [1.71, 2.27, 19.39], [4.0, 1.73, 19.6], [2.37, 4.32, 20.26], [5.72, 5.71, 20.51], [0.65, 8.31, 21.17], [5.06, 7.76, 21.38], [1.94, 1.39, 21.57], [2.71, 4.75, 21.78], [4.22, 1.55, 21.77], [6.27, 2.61, 21.75], [3.35, 6.25, 21.93], [3.4, 8.9, 22.54], [3.77, 3.69, 22.41], [5.8, 4.67, 22.51], [0.55, 1.51, 22.43], [1.38, 4.85, 22.73], [1.62, 7.4, 22.95], [6.02, 6.9, 23.17], [4.23, 0.44, 23.74], [0.79, 1.87, 23.97], [5.91, 4.57, 24.71], [1.49, 3.9, 24.92], [1.33, 6.46, 25.14], [3.75, 0.93, 25.21], [5.76, 6.69, 25.29], [3.67, 7.61, 25.57], [3.17, 2.45, 25.22], [3.39, 5.05, 25.85], [6.15, 8.89, 25.82], [0.53, 0.87, 25.96], [2.64, 6.47, 26.13], [5.05, 1.12, 26.15], [4.91, 3.41, 26.37], [0.3, 2.95, 26.42], [2.2, 6.55, 27.66], [6.48, 9.86, 6.51], [3.7, 14.74, 7.06], [1.61, 14.17, 7.45], [1.58, 16.45, 7.47], [6.11, 10.89, 7.66], [3.71, 16.93, 7.64], [5.88, 17.66, 7.88], [0.23, 12.32, 7.54], [6.53, 15.07, 8.48], [0.08, 10.12, 8.99], [2.27, 10.87, 8.53], [0.31, 16.64, 8.46], [4.58, 11.28, 8.13], [4.8, 13.7, 8.62], [2.59, 13.08, 9.0], [4.16, 15.8, 9.61], [0.84, 17.15, 9.9], [2.74, 10.77, 10.56], [5.07, 10.2, 10.71], [4.8, 12.8, 10.89], [3.94, 16.16, 11.17], [2.54, 12.97, 11.23], [0.49, 13.9, 11.33], [3.28, 17.62, 11.44], [0.01, 11.36, 11.79], [2.91, 15.09, 11.82], [0.85, 16.05, 11.91], [6.09, 12.86, 11.92], [5.29, 16.23, 12.12], [1.71, 9.86, 12.31], [4.0, 9.31, 12.52], [2.37, 11.91, 13.18], [5.72, 13.3, 13.43], [0.65, 15.89, 14.1], [5.06, 15.35, 14.3], [1.94, 8.98, 14.5], [2.74, 12.34, 14.69], [4.2, 9.15, 14.71], [6.27, 10.12, 14.79], [3.36, 13.85, 14.82], [3.34, 16.5, 15.33], [3.79, 11.29, 15.36], [5.86, 12.26, 15.45], [0.61, 9.07, 15.46], [1.41, 12.44, 15.66], [1.64, 15.0, 15.85], [6.06, 14.46, 16.06], [0.98, 17.05, 16.72], [0.98, 9.51, 16.97], [6.06, 12.1, 17.64], [1.64, 11.56, 17.84], [1.41, 14.12, 18.04], [0.61, 17.49, 18.23], [5.86, 14.3, 18.25], [3.79, 15.26, 18.33], [3.34, 10.05, 18.36], [3.36, 12.71, 18.87], [6.27, 16.44, 18.9], [4.2, 17.4, 18.99], [2.74, 14.21, 19.0], [1.94, 17.58, 19.2], [5.06, 11.21, 19.39], [0.65, 10.66, 19.6], [5.72, 13.26, 20.26], [2.37, 14.65, 20.51], [4.0, 17.24, 21.17], [1.71, 16.7, 21.38], [5.29, 10.33, 21.57], [6.16, 13.71, 21.76], [0.85, 10.52, 21.76], [2.95, 11.43, 21.84], [0.01, 15.23, 21.83], [6.58, 0.05, 22.15], [0.57, 12.69, 22.37], [2.65, 13.56, 22.48], [3.99, 10.42, 22.58], [4.9, 13.76, 22.84], [5.09, 16.39, 22.94], [2.76, 15.73, 23.11], [0.89, 9.47, 23.72], [4.31, 10.94, 24.08], [2.8, 13.44, 24.79], [4.99, 12.98, 25.1], [4.7, 15.38, 25.46], [0.53, 9.94, 25.22], [2.36, 15.68, 25.16], [0.17, 16.61, 24.65], [6.64, 11.48, 25.37], [0.39, 14.35, 25.88], [2.61, 17.78, 25.76], [4.06, 9.73, 26.0], [6.22, 15.77, 25.9], [1.91, 10.16, 26.04], [1.7, 12.41, 26.35], [4.0, 11.88, 26.93], [6.62, 16.8, 27.12], [2.87, 14.7, 49.19], [2.53, 16.87, 48.68], [0.33, 1.76, 48.63], [0.66, 17.68, 49.51], [4.07, 17.73, 47.32], [6.38, 17.2, 47.51], [3.93, 2.13, 47.37], [6.24, 14.85, 47.35], [0.69, 17.73, 45.5], [0.59, 2.15, 45.53], [2.9, 17.01, 45.48], [2.87, 14.73, 45.48], [6.24, 14.73, 43.64], [3.97, 2.15, 43.62], [6.23, 17.01, 43.65], [4.02, 17.73, 43.63], [2.91, 14.75, 41.78], [2.85, 17.04, 41.79], [0.64, 2.12, 41.77], [0.66, 17.71, 41.77], [4.01, 17.71, 39.93], [6.2, 17.04, 39.91], [3.99, 2.12, 39.93], [6.26, 14.75, 39.91], [0.67, 17.73, 38.07], [0.61, 2.14, 38.07], [2.88, 17.01, 38.05], [2.89, 14.74, 38.06], [6.24, 14.73, 36.21], [3.97, 2.15, 36.2], [6.23, 17.01, 36.22], [4.02, 17.73, 36.2], [2.91, 14.75, 34.36], [2.85, 17.04, 34.36], [0.64, 2.12, 34.34], [0.66, 17.71, 34.35], [3.99, 17.72, 32.5], [6.22, 17.12, 32.41], [4.05, 2.12, 32.49], [6.24, 14.82, 32.53], [0.61, 17.76, 30.48], [0.97, 2.19, 30.38], [2.8, 17.05, 30.63], [2.84, 14.76, 30.7], [5.87, 14.44, 28.76], [3.89, 1.98, 29.35], [5.98, 16.64, 28.92], [3.94, 17.67, 28.78], [0.64, 8.74, 49.19], [0.3, 10.91, 48.68], [4.8, 13.67, 48.63], [5.13, 11.72, 49.51], [1.83, 11.77, 47.32], [4.15, 11.24, 47.51], [1.7, 14.05, 47.37], [4.01, 8.89, 47.35], [5.16, 11.78, 45.5], [5.06, 14.07, 45.53], [0.66, 11.05, 45.48], [0.64, 8.78, 45.48], [4.01, 8.78, 43.64], [1.73, 14.06, 43.62], [3.99, 11.05, 43.65], [1.79, 11.78, 43.63], [0.67, 8.8, 41.78], [0.61, 11.08, 41.79], [5.11, 14.03, 41.77], [5.13, 11.76, 41.77], [1.77, 11.76, 39.93], [3.97, 11.08, 39.91], [1.76, 14.03, 39.93], [4.02, 8.8, 39.91], [5.14, 11.77, 38.07], [5.08, 14.06, 38.07], [0.64, 11.05, 38.05], [0.66, 8.78, 38.06], [4.01, 8.78, 36.21], [1.73, 14.06, 36.2], [3.99, 11.05, 36.22], [1.79, 11.78, 36.2], [0.67, 8.8, 34.36], [0.61, 11.08, 34.36], [5.11, 14.03, 34.34], [5.13, 11.76, 34.35], [1.73, 11.75, 32.53], [3.91, 11.05, 32.53], [1.71, 14.03, 32.55], [4.04, 8.78, 32.49], [5.07, 11.78, 30.7], [5.02, 14.05, 30.81], [0.51, 10.99, 30.74], [0.67, 8.73, 30.6], [4.0, 8.99, 28.64], [1.21, 14.03, 29.39], [3.95, 11.24, 28.77], [1.73, 11.85, 29.0], [5.11, 2.78, 49.19], [4.77, 4.96, 48.68], [2.56, 7.71, 48.63], [2.9, 5.77, 49.51], [6.3, 5.81, 47.32], [1.91, 5.29, 47.51], [6.17, 8.09, 47.37], [1.77, 2.93, 47.35], [2.92, 5.82, 45.5], [2.83, 8.11, 45.53], [5.13, 5.09, 45.48], [5.11, 2.82, 45.48], [1.77, 2.82, 43.64], [6.2, 8.1, 43.62], [1.76, 5.1, 43.65], [6.26, 5.82, 43.63], [5.14, 2.84, 41.78], [5.08, 5.12, 41.79], [2.88, 8.07, 41.77], [2.89, 5.8, 41.77], [6.24, 5.8, 39.93], [1.73, 5.13, 39.91], [6.23, 8.07, 39.93], [1.79, 2.84, 39.91], [2.91, 5.82, 38.07], [2.85, 8.1, 38.07], [5.11, 5.1, 38.05], [5.13, 2.82, 38.06], [1.77, 2.82, 36.21], [6.2, 8.1, 36.2], [1.76, 5.1, 36.22], [6.26, 5.82, 36.2], [5.14, 2.84, 34.36], [5.08, 5.12, 34.36], [2.88, 8.07, 34.34], [2.89, 5.8, 34.35], [6.23, 5.78, 32.45], [1.72, 5.08, 32.5], [6.24, 8.05, 32.51], [1.84, 2.8, 32.46], [2.88, 5.9, 30.7], [2.96, 8.19, 30.52], [5.03, 5.1, 30.57], [5.38, 2.85, 30.71], [2.14, 3.0, 28.57], [5.88, 7.91, 29.13], [1.74, 5.2, 28.83], [6.1, 5.7, 28.58]], "largest_force_eV_per_A": 0.021}, "notes_on_the_results": {"warnings": ["The joined cell has rearranged, moving an atom of O in Y₂SiO₅ by 1.3 Å, and another search could end elsewhere."]}, "run_times": ["structure search with the learned potential PET-MAD and D3 (336 atoms): 1,295 s on 16 vCPUs (AMD EPYC).", "r²SCAN+rVV10 potentials and edges of a bulk crystal in our DFT code, 2 runs (8 to 32 atoms): 7 to 22 s each on 16 vCPUs (AMD EPYC, Intel Xeon).", "HSE06 band edges of a bulk crystal in our DFT code (32 atoms): 7 s on 60 vCPUs (AMD EPYC).", "HSE06 band edges of a bulk crystal in our DFT code (8 atoms): 11 s on 16 vCPUs (AMD EPYC).", "r²SCAN+rVV10 relaxation of a slab in our DFT code (336 atoms): 1,714 s on 60 vCPUs (Intel Xeon).", "r²SCAN+rVV10 single point of a slab in our DFT code (336 atoms): 626 s on 60 vCPUs (AMD EPYC).", "r²SCAN+rVV10 relaxation of a slab in our DFT code, 2 runs (144 to 192 atoms): 438 to 499 s each on 16 vCPUs (AMD EPYC, Intel Xeon).", "r²SCAN+rVV10 single point of a slab in our DFT code, 2 runs (144 to 192 atoms): 179 to 182 s each on 16 vCPUs (AMD EPYC)."]}